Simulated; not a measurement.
{"formula": "KPd2Bi2", "space_group": "C2/m", "property": "plasma frequency and Fermi velocity", "method": {"name": "r²SCAN+rVV10", "program": "The DFT code and BoltzTraP2 26.3.1", "known_error": "In our tests on 28 metals, its plasma frequencies missed the measured ones by 13% in the median and were mostly too high, most of all in the magnets Fe and FeSn, at 1.7 and 2.6 times the measured."}, "notes": ["BoltzTraP2 interpolated the bands from 440 irreducible k-points. The sums over the Fermi surface are at 300 K, without spin–orbit coupling. The plasma frequency is Drude's, unscreened. All electrons are taken to have one mean free path λ, which isn't calculated. Correlations that make electrons heavier are left out."], "structure": {"cell": {"a": 11.919, "b": 4.756, "c": 5.005, "beta": 111.17}, "sites": [["K", "2a", 0, 0, 0], ["Pd", "4i", 0.2454, 0, 0.8274], ["Bi", "4i", 0.3517, 0, 0.4104]], "relaxed_in": "r²SCAN+rVV10", "starting_structure": "a guess, made by putting other elements into another crystal's structure, and relaxing or resizing it with learned potentials"}, "values": {"plasma_frequency_eV": 3.91, "rms_fermi_velocity_1e5_m_per_s": 5.64, "resistivity_times_mean_free_path_1e-16_ohm_m2": 18.8, "lowest_plasma_frequency_eV": 3.19, "highest_plasma_frequency_eV": 4.62, "resistivity_times_mean_free_path_along_best_axis_1e-16_ohm_m2": 13.6, "resistivity_times_mean_free_path_along_worst_axis_1e-16_ohm_m2": 28.1}, "ground_state": {"method": "r²SCAN+rVV10", "program": "dft", "energy_above_hull_meV_per_atom": 19, "magnetic_order": "none"}, "notes_on_the_results": {"notes": ["The plasma frequency is 4.62 eV along b, 3.78 at 13° from [10−1] and 3.19 at 32° from the normal to the ab plane, with a root mean square of 3.91. On their own k-mesh, these sums have 0.49 states per eV and atom at the Fermi level.", "The resistivity times λ is 13.6 × 10⁻¹⁶ Ω m² along b, 19.8 at 20° from [10−1] and 28.1 at 26° from [101], with a harmonic mean of 18.8."]}, "run_times": {"this_property": ["r²SCAN+rVV10 single point with band energies, 3 runs (5 atoms, 360 k-points): from 6 s (bands at 172 k-points) to 12 s (bands at 320 k-points) on 16 vCPUs, summing to 24 s.", "BoltzTraP2, band interpolation and Boltzmann transport, 2 runs (5 atoms, 3 bands): 5 s (172 irreducible k-points) and 6 s (440 irreducible k-points) on 4 vCPUs (AMD EPYC).", "Together these used 7.1 vCPU-minutes."]}}